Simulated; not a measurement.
{"formula": "Mg3MoN3", "space_group": "Cmcm", "property": "Bader charges", "method": {"name": "r²SCAN, with Bader's analysis of the density", "program": "our DFT code", "known_error": "In our tests on over 100 crystals, our DFT code's and VASP's mean charges of an element differed by 0.01 e in the median, and by about 0.3 e at most, in perchlorates, where our DFT code's match a calculation with all the electrons."}, "notes": ["A Bader charge is not an oxidation state: in a salt it's usually smaller, and in an alloy it also counts how the atoms share the space.", "Our own script averages the atoms' charges, and gives any maximum of the density on a bond between two like atoms of a non-metal or metalloid to those atoms.", "The remaining notes are on the crystal's structure and ground state.", "r²SCAN can choose the wrong magnetic order, or give one to a crystal that really has none."], "caution": "The crystal's structure or ground state is in some doubt; see the notes after the results.", "values": {"mean_charges_e": {"Mg": 1.7, "Mo": 0.85, "N": -1.99}, "mean_basin_volumes_Å3": {"Mg": 5.0, "Mo": 20.5, "N": 16.0}}, "structure": {"cell": {"a": 8.281, "b": 9.067, "c": 4.449}, "sites": [["Mg", "4c", 0, 0.1077, 0.25], ["Mg", "8g", 0.24, 0.3799, 0.25], ["Mo", "4c", 0, 0.6603, 0.25], ["N", "4c", 0, 0.8719, 0.25], ["N", "8g", 0.2275, 0.6198, 0.25]], "relaxed_in": "r²SCAN", "starting_structure": "a guess, made by putting other elements into a known structure and scaling its cell"}, "ground_state": {"method": "r²SCAN", "program": "our DFT code", "energy_above_hull_meV_per_atom": 217, "magnetic_order": "antiferromagnetic"}, "notes_on_the_results": {"notes": ["The remaining notes are on the crystal's structure and ground state.", "Calculated moments can open a gap as narrow as this crystal's in one that is really a metal, as r²SCAN's do in TaSe₂, though a real gap may also be wider."]}, "run_times": {"this_property": ["Our DFT code, r²SCAN single point with Bader charges (14 atoms, 216 k-points, spin-polarised): 23 s on 16 vCPUs (AMD EPYC)."]}}